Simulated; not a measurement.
{"property": "how strain changes a point defect's energies", "host": "wurtzite GaN", "formula": "GaN", "defect": "P on a site of N paired with an interstitial N", "symbol": "P_N–N_i", "method": "Plane-wave PAW DFT, in a supercell of 300 sites with one k-point at Γ, Gaussian smearing of 0.01 eV and no symmetry, at 0 K and without vibrations, dispersion or spin–orbit coupling. Each charge starts from its own lowest site, structure and spin, which a search of many sites, rebonded shapes and random moves had found in r²SCAN and HSE06, without strain and with an older build. At the charges -1, 0 and +1 the start is instead a lower state that another HSE06 run had found. HSE06 relaxed the atoms to 0.005 eV/Å without strain, and to 0.01 at each strain of the series. DD-r²SCAN and r²SCAN each moved the atoms again, without strain. Each method has its own lattice and elastic constants, and its cutoff's middle is 510 eV in HSE06, 570 eV in DD-r²SCAN and 570 eV in r²SCAN. DD-r²SCAN is a dielectric-dependent global hybrid on r²SCAN, whose 18.4% of exact exchange is the inverse of r²SCAN's optical permittivity. G₀W₀ gives only the slope of the host's gap, on r²SCAN's orbitals and lattice and among 6×6×2 k-points, and warned that its gap or screening isn't converged. Each relaxed cell was searched for lower electronic states, with an open shell's net spin held. A strained one starts from the unstrained structure and magnetic order, so another form may come lower under strain. Dipoles come from the stress less the perfect supercell's, averaged over the defect's own symmetry. Charged formation energies have Kumagai and Oba's correction, with r²SCAN's static permittivity and its slope in the strain. Their dipoles take the band edge's own slope, in place of the program's estimated offset.", "known_error": "Against measurements, and as a share of their mean size, HSE06 missed the volumes of 12 dopants in Si, Ge, GaAs and diamond by 20% on average, the pressure shifts of 16 levels in Si, Ge, GaAs and InP by 19%, and the traceless dipoles of 6 defects in Si and diamond by 26%, with every clear sign right. Most of those levels' shifts are largely the band's own. No other host was checked, and so no oxide or nitride.", "definitions": "Strain and stress are positive in tension. The conventional cell's a lies along x and its b in the plane of x and y, and tensors are listed as xx, yy, zz, yz, xz and xy. The elastic dipole is minus the formation energy's slope in the strain, with the atoms' chemical potentials fixed. The relaxation volume is that energy's slope in the pressure, where 1 Å³ is 6.24 meV/GPa. It's the crystal's change of volume at a fixed number of sites. An atom's listed neighbours are only its nearest, and may leave out bonds that are over about a tenth longer. A charged defect's values depend on where its electrons go, and have the Fermi level tied to the valence band's top unless they name the conduction band. Where a strain splits either edge, dipoles and slopes take its mean, while the series takes the highest valence state and the lowest conduction one. Under biaxial strain the crystal is a film on the named plane with a free face, and under uniaxial stress a bar along the named direction with free sides, both by linear elasticity. Slopes are for the printed orientation under each equivalent plane or direction. The series takes at each sign the one that lowers the energy most, as if the defect could turn. Each charge is oriented and turned by itself, so the difference of two charges' printed slopes needn't be a level's. The values hold only for the printed form and its copies under the host's symmetry. Any form on an unlike site or along an unlike bond (basal instead of along c, or the reverse) wasn't strained, though it can lie close in energy and have slopes of the other sign.", "notes": ["At the charge 0 the two parts aren't bonded to each other, but lie on opposite sides of one Ga.", "At the charge -1 the two parts aren't bonded to each other, but lie on opposite sides of one Ga.", "By the search and further runs it can also take the charge +3 and +5, at which it wasn't strained."], "host_crystal": {"space_group": "P6_3mc", "a_b_c_Å": {"HSE06": [3.185, 3.185, 5.178], "DD-r²SCAN": [3.171, 3.171, 5.157], "r²SCAN": [3.184, 3.184, 5.184]}, "volume_per_atom_Å3": {"HSE06": 11.37, "DD-r²SCAN": 11.23, "r²SCAN": 11.38}, "bulk_modulus_GPa": {"HSE06": 199, "DD-r²SCAN": 209, "r²SCAN": 196}, "elastic_constants_in_HSE06_GPa": {"C11": 368, "C12": 134, "C13": 96, "C33": 402, "C44": 101, "C66": 117}, "band_gap_eV": {"HSE06": 3.22, "DD-r²SCAN": 3.81, "r²SCAN": 2.37}, "gap_under_pressure_meV_per_GPa": {"HSE06": 38.6, "DD-r²SCAN": 37.6, "r²SCAN": 35.7, "G₀W₀": 46.2}, "dipole_to_add_per_unit_charge_for_the_conduction_band_in_HSE06_eV": [5.9, 5.9, 11.2, 0.0, 0.0, 0.0]}, "states": [{"charge": 1, "net_spin_μB": 2, "structure_in_HSE06": {"point_group_within_0.04_Å": "1", "in_words": "One P has 4 Ga at 2.19 to 2.23 Å, and lies on a site of N, which in the perfect crystal has 4 neighbours at a mean 1.95 Å. One N has 1 N at 1.25 Å and 2 Ga at 1.97 to 1.98 Å, and lies 0.61 Å from a site of N, which in the perfect crystal has 4 neighbours at a mean 1.95 Å. One N has 1 N at 1.25 Å and 2 Ga at 1.92 to 1.94 Å, and lies 0.64 Å from a site of N, which in the perfect crystal has 4 neighbours at a mean 1.95 Å. The host's other largest moves are Ga by 0.43 Å, Ga by 0.38 Å, Ga by 0.36 Å and Ga by 0.31 Å. The largest moments, in μB, are 0.74 on N and 0.70 on N.", "nearest_atoms_Å": ["N 0.10 -1.22 0.36", "P -1.03 1.84 -0.01", "N 0.93 -0.62 -0.35", "Ga 0.47 -3.06 0.80", "Ga -1.39 -0.12 0.90", "Ga 2.37 0.21 0.69", "Ga 0.58 -0.83 -2.29", "Ga 0.74 2.92 0.75", "Ga -1.07 1.88 -2.23", "Ga -2.85 2.91 0.73"]}, "Bader_charges_and_volumes_in_HSE06": "P -1.12 e and 20.9 Å³; N -0.65 e and 10.6 Å³; N -0.70 e and 10.5 Å³; the perfect host's Ga +1.69 e and 9.1 Å³; the perfect host's N -1.69 e and 13.7 Å³", "elastic_dipole_eV": {"HSE06": [36.3, 33.0, 33.3, -2.3, -2.7, 4.5], "DD-r²SCAN": [37.5, 34.1, 34.4, -2.3, -2.8, 4.6], "r²SCAN": [36.1, 32.8, 32.7, -2.3, -2.7, 4.4]}, "relaxation_volume_Å3": {"HSE06": 27.5, "DD-r²SCAN": 27.1, "r²SCAN": 27.7}, "relaxation_volume_with_the_Fermi_level_at_the_conduction_band_Å3": {"HSE06": 33.7, "DD-r²SCAN": 33.2, "r²SCAN": 33.4}, "slopes_of_the_formation_energy": {"meV_per_%_of_biaxial_strain": {"(0 0 1)": {"HSE06": -534, "DD-r²SCAN": -550, "r²SCAN": -535}}, "meV_per_%_of_strain_under_uniaxial_stress": {"[1 0 0]": {"HSE06": -203, "DD-r²SCAN": -207, "r²SCAN": -202}, "[1 1 0]": {"HSE06": -221, "DD-r²SCAN": -226, "r²SCAN": -221}, "[0 1 0]": {"HSE06": -119, "DD-r²SCAN": -121, "r²SCAN": -119}}}}, {"charge": 0, "net_spin_μB": 1, "structure_in_HSE06": {"point_group_within_0.04_Å": "m", "in_words": "One P has 4 Ga at 2.21 to 2.31 Å, and lies 0.18 Å from a site of N, which in the perfect crystal has 4 neighbours at a mean 1.95 Å. One N has 1 N at 1.34 Å and 2 Ga at 1.89 to 1.91 Å, and lies 0.62 Å from a site of N, which in the perfect crystal has 4 neighbours at a mean 1.95 Å. One N has 1 N at 1.34 Å, 2 Ga at 1.94 Å and 1 Ga at 2.10 Å, and lies 0.75 Å from a site of N, which in the perfect crystal has 4 neighbours at a mean 1.95 Å. The host's other largest moves are Ga by 0.54 Å, Ga by 0.37 Å, Ga by 0.30 Å and Ga by 0.30 Å. The largest moments, in μB, are 0.53 on N and 0.20 on N.", "nearest_atoms_Å": ["N -0.43 0.25 -2.08", "N 0.40 -0.23 -1.15", "P 0.03 -0.02 3.23", "Ga -1.88 1.08 -1.19", "Ga -0.03 0.02 -3.93", "Ga 1.92 0.97 -1.07", "Ga 0.12 -2.14 -1.07", "Ga 0.05 -0.03 0.92", "Ga -1.73 1.00 4.10", "Ga 1.80 0.99 4.11", "Ga 0.04 -2.05 4.11"]}, "Bader_charges_and_volumes_in_HSE06": "P -1.13 e and 21.1 Å³; N -0.81 e and 10.8 Å³; N -1.03 e and 10.6 Å³", "elastic_dipole_eV": {"HSE06": [37.1, 32.2, 28.7, -1.5, 2.6, -4.3], "DD-r²SCAN": [38.3, 33.3, 29.8, -1.6, 2.7, -4.4], "r²SCAN": [36.7, 31.8, 28.1, -1.5, 2.6, -4.3]}, "relaxation_volume_Å3": {"HSE06": 26.3, "DD-r²SCAN": 25.9, "r²SCAN": 26.3}, "slopes_of_the_formation_energy": {"meV_per_%_of_biaxial_strain": {"(0 0 1)": {"HSE06": -555, "DD-r²SCAN": -571, "r²SCAN": -553}}, "meV_per_%_of_strain_under_uniaxial_stress": {"[1 0 0], [0 1 0]": {"HSE06": -221, "DD-r²SCAN": -226, "r²SCAN": -219}, "[1 1 0]": {"HSE06": -123, "DD-r²SCAN": -125, "r²SCAN": -121}}}}, {"charge": -1, "net_spin_μB": 0, "structure_in_HSE06": {"point_group_within_0.1_Å": "m", "in_words": "One P has 4 Ga at 2.21 to 2.34 Å, and lies 0.21 Å from a site of N, which in the perfect crystal has 4 neighbours at a mean 1.95 Å. One N has 1 N at 1.43 Å and 2 Ga at 1.82 Å, and lies 0.68 Å from a site of N, which in the perfect crystal has 4 neighbours at a mean 1.95 Å. One N has 1 N at 1.43 Å, 2 Ga at 1.87 Å and 1 Ga at 2.05 Å, and lies 0.78 Å from a site of N, which in the perfect crystal has 4 neighbours at a mean 1.95 Å. The host's other largest moves are Ga by 0.60 Å and Ga by 0.33 Å.", "nearest_atoms_Å": ["N -0.46 0.27 -2.11", "N 0.43 -0.25 -1.12", "P 0.03 -0.02 3.23", "Ga -0.05 0.03 -3.86", "Ga -1.84 1.06 -1.21", "Ga 1.87 0.94 -1.06", "Ga 0.12 -2.09 -1.06", "Ga 0.06 -0.04 0.89", "Ga -1.72 0.99 4.12", "Ga 1.79 0.99 4.12", "Ga 0.03 -2.04 4.12"]}, "Bader_charges_and_volumes_in_HSE06": "P -1.13 e and 21.1 Å³; N -1.16 e and 11.6 Å³; N -1.18 e and 10.5 Å³", "elastic_dipole_eV": {"HSE06": [37.0, 30.9, 31.1, -1.4, 2.4, -5.3], "DD-r²SCAN": [38.2, 32.0, 32.3, -1.4, 2.5, -5.3], "r²SCAN": [36.4, 30.3, 30.6, -1.4, 2.4, -5.3]}, "relaxation_volume_Å3": {"HSE06": 26.6, "DD-r²SCAN": 26.2, "r²SCAN": 26.5}, "relaxation_volume_with_the_Fermi_level_at_the_conduction_band_Å3": {"HSE06": 20.4, "DD-r²SCAN": 20.2, "r²SCAN": 20.7}, "slopes_of_the_formation_energy": {"meV_per_%_of_biaxial_strain": {"(0 0 1)": {"HSE06": -529, "DD-r²SCAN": -545, "r²SCAN": -523}}, "meV_per_%_of_strain_under_uniaxial_stress": {"[1 0 0], [0 1 0]": {"HSE06": -220, "DD-r²SCAN": -224, "r²SCAN": -217}, "[1 1 0]": {"HSE06": -99, "DD-r²SCAN": -101, "r²SCAN": -96}}}}], "levels": [{"transition": "(+1/0)", "above_the_valence_band_eV": {"HSE06": 1.61, "DD-r²SCAN": 1.88, "r²SCAN": 1.11}, "growth_of_its_distance_from_the_valence_band_meV_per_GPa": {"HSE06": -8, "DD-r²SCAN": -8, "r²SCAN": -8}, "growth_of_its_distance_from_the_conduction_band_meV_per_GPa": {"HSE06": 47, "DD-r²SCAN": 45, "r²SCAN": 44}}, {"transition": "(0/-1)", "above_the_valence_band_eV": {"HSE06": 2.5, "DD-r²SCAN": 2.77, "r²SCAN": 1.95}, "growth_of_its_distance_from_the_valence_band_meV_per_GPa": {"HSE06": 2, "DD-r²SCAN": 2, "r²SCAN": 1}, "growth_of_its_distance_from_the_conduction_band_meV_per_GPa": {"HSE06": 37, "DD-r²SCAN": 36, "r²SCAN": 35}}], "agreement_of_the_methods": "Each of the defect's volumes and slopes has 3 methods. Of the 18 that aren't close to zero, they agree on every sign, and their range is a median 3% of the largest size. They agree on the order of the charges' volumes.", "series_in_HSE06": {"hydrostatic_pressure": {"volume_change_%": [-1.5, 0.0, 1.5], "pressure_GPa": [3.09, 0.0, -2.88], "band_gap_eV": [3.341, 3.225, 3.11], "charge_+1": {"change_in_formation_energy_meV": [520, 0, -504], "the_same_at_the_conduction_band_meV": [636, 0, -619], "mean_distance_from_P_to_its_4_nearest_Ga_Å": [2.203, 2.213, 2.223], "mean_distance_from_N_to_its_1_nearest_N_Å": [1.249, 1.251, 1.252]}, "charge_0": {"change_in_formation_energy_meV": [497, 0, -482], "mean_distance_from_P_to_its_4_nearest_Ga_Å": [2.228, 2.239, 2.249], "mean_distance_from_N_to_its_1_nearest_N_Å": [1.335, 1.338, 1.34]}, "charge_-1": {"change_in_formation_energy_meV": [502, 0, -488], "mean_distance_from_P_to_its_4_nearest_Ga_Å": [2.235, 2.245, 2.256], "mean_distance_from_N_to_its_1_nearest_N_Å": [1.427, 1.43, 1.434]}, "(+1/0)_above_the_valence_band_eV": [1.584, 1.607, 1.63], "(0/-1)_above_the_valence_band_eV": [2.501, 2.496, 2.49]}, "biaxial_strain_on_(0 0 1)": {"strain_%": [-2.0, -1.0, 0.0, 1.0, 2.0], "stress_GPa": [-9.77, -4.71, 0.0, 4.37, 8.4], "volume_change_per_unit_strain": 1.52, "band_gap_eV": [3.321, 3.282, 3.225, 3.094, 2.944], "rise_of_the_valence_top_beyond_its_mean_slope_meV": [15, 4, 0, 62, 137], "charge_+1": {"change_in_formation_energy_meV": [1090, 540, 0, -467, -912], "the_same_at_the_conduction_band_meV": [1187, 597, 0, -598, -1193], "mean_distance_from_P_to_its_4_nearest_Ga_Å": [2.194, 2.203, 2.213, 2.223, 2.233], "mean_distance_from_N_to_its_1_nearest_N_Å": [1.249, 1.25, 1.251, 1.252, 1.253]}, "charge_0": {"change_in_formation_energy_meV": [1124, 559, 0, -551, -1092], "mean_distance_from_P_to_its_4_nearest_Ga_Å": [2.222, 2.23, 2.239, 2.248, 2.257], "mean_distance_from_N_to_its_1_nearest_N_Å": [1.336, 1.337, 1.338, 1.338, 1.339]}, "charge_-1": {"change_in_formation_energy_meV": [1051, 528, 0, -588, -1180], "mean_distance_from_P_to_its_4_nearest_Ga_Å": [2.23, 2.237, 2.245, 2.254, 2.262], "mean_distance_from_N_to_its_1_nearest_N_Å": [1.428, 1.429, 1.43, 1.432, 1.433]}, "(+1/0)_above_the_valence_band_eV": [1.64, 1.626, 1.607, 1.524, 1.428], "(0/-1)_above_the_valence_band_eV": [2.423, 2.465, 2.496, 2.459, 2.407]}, "uniaxial_stress_along_[1 0 0]_unless_another_is_named": {"strain_%": [-1.0, 0.0, 1.0], "stress_GPa": [-3.15, 0.0, 3.02], "volume_change_per_unit_strain": 0.52, "band_gap_eV": [3.206, 3.225, 3.166], "rise_of_the_valence_top_beyond_its_mean_slope_meV": [39, 0, 36], "charge_+1": {"direction": ["[0 1 0]", null, "[1 1 0]"], "change_in_formation_energy_meV": [156, 0, -186], "the_same_at_the_conduction_band_meV": [137, 0, -245], "mean_distance_from_P_to_its_4_nearest_Ga_Å": [2.21, 2.213, 2.217], "mean_distance_from_N_to_its_1_nearest_N_Å": [1.25, 1.251, 1.251]}, "charge_0": {"direction": ["[1 1 0]", null, "[1 0 0]"], "change_in_formation_energy_meV": [120, 0, -226], "mean_distance_from_P_to_its_4_nearest_Ga_Å": [2.236, 2.239, 2.242], "mean_distance_from_N_to_its_1_nearest_N_Å": [1.336, 1.338, 1.337]}, "charge_-1": {"direction": ["[1 1 0]", null, "[1 0 0]"], "change_in_formation_energy_meV": [57, 0, -258], "mean_distance_from_P_to_its_4_nearest_Ga_Å": [2.243, 2.245, 2.248], "mean_distance_from_N_to_its_1_nearest_N_Å": [1.427, 1.43, 1.43]}, "(+1/0)_above_the_valence_band_eV": [1.571, 1.607, 1.568], "(0/-1)_above_the_valence_band_eV": [2.433, 2.496, 2.464]}}, "run_times": ["HSE06 relaxation and search for lower states of the perfect supercell, in the DFT code (300 atoms): 44 s on one H100.", "HSE06 relaxation and search for lower states, in the DFT code, 3 runs (301 atoms): 47 to 55 s each on one H100.", "HSE06 relaxations and searches for lower states under strain of the perfect supercell, in the DFT code, 5 runs (300 atoms): 83 to 145 s each on one H200.", "HSE06 relaxations and searches for lower states under strain, in the DFT code, 3 runs (301 atoms): 288 to 360 s each on one H100.", "DD-r²SCAN relaxation and search for lower states of the perfect supercell, in the DFT code (300 atoms): 58 s on one H200.", "DD-r²SCAN relaxation and search for lower states, in the DFT code, 3 runs (301 atoms): 62 to 72 s each on one H100.", "r²SCAN relaxation and search for lower states of the perfect supercell, in the DFT code (300 atoms): 103 s on 32 vCPUs (AMD EPYC).", "r²SCAN relaxation and search for lower states, in the DFT code, 3 runs (301 atoms): 194 to 392 s each on 32 vCPUs (AMD EPYC 9755)."]}